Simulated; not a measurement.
{"property": "nucleation of a metal on a surface: a small cluster, flat against heaped", "metal": "Mg", "atoms": 4, "substrate": "bare GaN(10-10)", "series": ["Mg clusters on bare GaN(10-10), by the number of atoms", "Clusters of 4 atoms on bare GaN(10-10), by the metal", "Clusters of 4 Mg atoms, by the substrate"], "slab": "The slab was cut from the bulk crystal, with 4 bilayers and a bare, relaxed back. The lowest 2 are held. Its cell has 96 atoms.", "method": "Plane-wave PAW DFT, with a dipole correction, a 2×2 k-mesh and 0.03 eV of Gaussian smearing, from which the energies are extrapolated to none. r²SCAN+rVV10 (cutoff 510 eV) chose the structures. PBEsol (510 eV) and rev-vdW-DF2 (510 eV) relaxed those again wherever they give a value, with no wider search. All are on r²SCAN+rVV10's lattice. HSE06+D3(BJ) (510 eV) gives single points on r²SCAN+rVV10's structures. In the DFT code each final energy had a search for lower electronic states with collinear spins, which doesn't try every magnetic order. There is no spin–orbit, zero-point or thermal term, and no vibrations were calculated. The free atom is in each method's lowest state, which needn't be the real atom's.", "search": "The learned potentials PET-MAD-S v1.6.0 and PET-OMat-S v1.0.0 (with D3) and a third one relaxed 490 random, grown and altered starts, and any that split or came within 4.3 Å of its periodic image was dropped. r²SCAN+rVV10 at 450 eV on a 1×1 k-mesh shifted off Γ began to relax 20 of their low structures, and went on with 5, of which 3 had the full settings. A potential also chose some of the relaxations' steps, but every structure here ends on DFT's own forces (at most 0.06 eV/Å, or 0.08 in the other relaxed methods).", "definitions": "A cluster is heaped if an atom sits on top of others, or stands over 1.2 Å above one and clearly further from the slab, so an upright one counts. Any other is called flat, and can be tilted, puckered or even three-dimensional. Either may be a saddle. One under which a bond of the slab has parted counts apart, as reacted. Reactions, alloying and defects weren't searched for. But for their difference, the energies are of the lower of flat and heaped, and a positive binding is a gain.", "known_errors": "This method missed our own marks against measurements. In r²SCAN+rVV10, dimers' binding on metals had a median error of 47% (0.09 eV; always guessing the measured median gives 34%), too strong in 6 of 14, with the right sign in 10 of 11 changes over 0.1 eV. Lone atoms' binding, nearly all on metals, had a median error of 26% (0.53 eV; always guessing the measured median gives 15%), too strong in 21 of 26, with the right sign in 48 of 62 changes over 0.1 eV. Whether the flat cluster of six is the lower gave the observed wetting in 50 of 59 pairs, and wrongly said 'wets' in 9 and 'does not wet' in 0, while guessing that metals alone are wetted gets 50. No nitride, silica or passivated face was among these. A search of twice the effort from another seed, on 25 random pairs of this sort, ended over 0.1 eV lower for 8 of 129 structures and as much higher for 1 (by at most 1.2 eV, or 11% of that one's binding against free atoms). It found 6 forms that the first hadn't, and missed 3. With a denser mesh (and a metal one layer thicker) or a wider sheet, the binding per atom of 12 clusters of four against free atoms moved by at most 0.09 eV (2%). Heaped less flat moved by at most 0.11 eV (10% of its mean size), but for one case whose new search missed the lowest heap, by 2.0 eV.", "doubts": ["Some of these results are doubtful; see the notes after them."], "energies_eV": {"heaped less flat, for the whole cluster (positive if flat is lower)": {"r²SCAN+rVV10": 0.29, "PBEsol": 0.21, "rev-vdW-DF2": 0.35, "HSE06+D3(BJ)": 0.19}, "binding per atom, against lone adatoms": {"r²SCAN+rVV10": 0.06, "PBEsol": 0.07, "rev-vdW-DF2": -0.02, "HSE06+D3(BJ)": 0.08}, "binding of the last atom, against a lone adatom": {"r²SCAN+rVV10": 0.01}, "energy per atom over the bulk metal": {"r²SCAN+rVV10": -0.08, "PBEsol": -0.01, "rev-vdW-DF2": -0.23}, "binding per atom, against free atoms": {"r²SCAN+rVV10": 1.9, "PBEsol": 1.72, "rev-vdW-DF2": 1.6, "HSE06+D3(BJ)": 1.84}, "binding against two clusters, of 2 and 2 atoms": {"r²SCAN+rVV10": 0.17, "PBEsol": 0.29, "rev-vdW-DF2": 0.36, "HSE06+D3(BJ)": 0.48}}, "agreement_on_the_sign": {"heaped less flat, for the whole cluster (positive if flat is lower)": "all 4 methods agree", "binding per atom, against lone adatoms": "too close to tell, as a value is within 0.04 eV of zero"}, "structures_in_r²SCAN+rVV10": {"surface_cell_ang": [[10.85, 0.0], [-4.94, 9.09]], "flat": {"shape": "a line", "raised_atoms": 0, "distances_between_neighbours_ang": [3.17, 3.19, 3.2], "each_atom's_nearest_in_the_slab_ang": ["N 2.06", "N 2.02", "N 2.06", "N 2.02"], "heights_over_the_clean_slab's_highest_atom_but_H_ang": [1.81, 1.72, 1.8, 1.72], "largest_move_of_a_slab_atom_but_H_ang": 0.45, "bader_charge_e": 3.48, "atoms'_Hirshfeld_moments_muB": [-0.1, 0.1, 0.1, -0.1], "moment_of_the_cell_muB": 0.0, "highest_filled_and_lowest_empty_level_on_the_mesh_from_the_vacuum_eV": [-3.76, -3.07], "binding_within_the_cluster_lifted_off_and_frozen_eV": 0.5, "binding_of_that_frozen_cluster_to_the_slab_eV": 7.1, "distance_to_its_periodic_image_ang": 5.2, "atoms_from_its_middle_ang": ["Mg 1.42 0.71 0.05", "Mg -4.22 -2.25 -0.04", "Mg -1.38 -0.78 0.04", "Mg 4.18 2.31 -0.04"], "nearest_slab_atoms_ang": ["N -3.67 -3.22 -1.72", "N 4.71 1.32 -1.72", "N 1.92 -0.20 -1.73", "N -0.87 -1.72 -1.73", "Ga -5.23 -0.37 -1.59", "Ga 3.17 4.20 -1.59", "Ga -2.47 1.21 -1.80", "Ga 0.34 2.74 -1.82", "Ga 3.04 1.15 -2.65", "Ga -5.36 -3.45 -2.63", "Ga -2.61 -1.91 -2.65", "Ga 5.83 2.62 -2.63", "Ga 0.21 -0.38 -2.65", "N 2.10 2.85 -2.64", "N -3.52 -0.20 -2.64", "N -6.27 -1.71 -2.68", "N 4.86 4.34 -2.68"]}, "heaped": {"shape": "three-dimensional", "raised_atoms": 1, "distances_between_neighbours_ang": [2.78, 2.92, 2.92, 3.02], "each_atom's_nearest_in_the_slab_ang": ["N 2.05", "N 2.15, N 2.15", "N 2.05", "Ga 3.37"], "heights_over_the_clean_slab's_highest_atom_but_H_ang": [1.85, 1.63, 1.85, 3.25], "largest_move_of_a_slab_atom_but_H_ang": 0.53, "atoms'_Hirshfeld_moments_muB": [0.0, 0.0, 0.0, 0.0], "moment_of_the_cell_muB": 0.0, "highest_filled_and_lowest_empty_level_on_the_mesh_from_the_vacuum_eV": [-3.98, -3.74], "binding_within_the_cluster_lifted_off_and_frozen_eV": 0.76, "binding_of_that_frozen_cluster_to_the_slab_eV": 6.55, "distance_to_its_periodic_image_ang": 6.2, "atoms_from_its_middle_ang": ["Mg -0.56 -2.13 -0.30", "Mg -1.30 2.40 -0.51", "Mg 2.09 -0.68 -0.30", "Mg -0.22 0.41 1.11"], "nearest_slab_atoms_ang": ["N 2.63 -1.51 -2.10", "N -0.17 -3.02 -2.10", "N -2.57 1.62 -2.06", "N 0.05 3.04 -2.06", "Ga -1.52 2.79 -3.13", "Ga 1.03 1.32 -1.89", "Ga -1.67 -0.15 -1.89", "Ga 0.89 -1.64 -3.03", "Ga 3.74 -0.13 -2.97", "Ga -1.92 -3.21 -2.97"]}}, "states_in_HSE06+D3(BJ)": {"flat": {"moment_of_the_cell_muB": 0.0, "highest_filled_and_lowest_empty_level_on_the_mesh_from_the_vacuum_eV": [-3.72, -2.83]}, "heaped": {"moment_of_the_cell_muB": 0.0, "highest_filled_and_lowest_empty_level_on_the_mesh_from_the_vacuum_eV": [-4.08, -3.48]}, "clean slab": {"band_edges_from_the_vacuum_on_a_2x2_mesh_through_Gamma_eV": [-6.27, -3.46]}, "D3's_part_of_heaped_less_flat_which_can_jump_with_coordination_eV": 0.14}, "lone_adatom": {"binding_against_the_free_atom_eV": {"r²SCAN+rVV10": 1.84, "PBEsol": 1.66, "rev-vdW-DF2": 1.62, "HSE06+D3(BJ)": 1.76}, "in_r²SCAN+rVV10": {"each_atom's_nearest_in_the_slab_ang": ["N 2.02"], "heights_over_the_clean_slab's_highest_atom_but_H_ang": [1.68], "largest_move_of_a_slab_atom_but_H_ang": 0.44, "bader_charge_e": 1.14, "atoms'_Hirshfeld_moments_muB": [0.0], "moment_of_the_cell_muB": 0.0, "highest_filled_and_lowest_empty_level_on_the_mesh_from_the_vacuum_eV": [-4.46, -3.15]}}, "free_atom's_unpaired_electrons": {"r²SCAN+rVV10": 0.0, "PBEsol": 0.0, "rev-vdW-DF2": 0.0, "HSE06+D3(BJ)": 0.0}, "bulk_metal_cohesive_energy_eV": {"r²SCAN+rVV10": 1.82, "PBEsol": 1.72, "rev-vdW-DF2": 1.37}, "clean_slab_in_r²SCAN+rVV10": {"band_edges_from_the_vacuum_on_a_2x2_mesh_through_Gamma_eV": [-5.87, -3.91]}, "other_runs": "Those of the lone adatom, the clean slab and the other references are in this pair's record of two atoms, and each smaller cluster's in its own.", "notes_on_the_results": {"doubts": ["The lone adatom is only metastable. A separate search found one that stretches or opens a bond of the surface, and is more strongly bound by 0.95 eV in r²SCAN+rVV10 (34% of its binding)."]}, "run_times": ["relaxations with a learned potential, and not DFT, 5 runs (100 atoms): 1 to 20 s each on one shared H100.", "search for a cluster's structures on the learned potential PET-MAD-S v1.6.0 (100 atoms): 363 s on 8 vCPUs (Intel Xeon).", "search for a cluster's structures on the learned potential PET-OMat-S v1.0.0 (100 atoms): 487 s on 8 vCPUs (Intel Xeon).", "r²SCAN+rVV10 points of a first look at a cluster, in the DFT code, 6 runs (100 atoms): 11 to 14 s each on one H100.", "r²SCAN+rVV10 points of a first look at a cluster (first steps chosen on PET-MAD-S v1.6.0, corrected to them), in the DFT code, 5 runs (100 atoms): 20 to 21 s each on one H100.", "r²SCAN+rVV10 points of a first look at a cluster (first steps chosen on PET-OMat-S v1.0.0, corrected to them), in the DFT code, 9 runs (100 atoms): 18 to 21 s each on one H100.", "r²SCAN+rVV10 points that relax a cluster (first steps chosen on PET-OMat-S v1.0.0, corrected to them), in the DFT code (100 atoms): 16 s on one H100.", "r²SCAN+rVV10 points that relax a cluster (first steps chosen on PET-MAD-S v1.6.0, corrected to them), in the DFT code, 2 runs (100 atoms): 21 to 22 s each on one H100.", "r²SCAN+rVV10 points that relax a cluster, in the DFT code (100 atoms): 17 s on one H100.", "r²SCAN+rVV10 points that relax a cluster, with the search for lower states (first steps chosen on PET-OMat-S v1.0.0, corrected to them), in the DFT code (100 atoms): 61 s on one H100.", "r²SCAN+rVV10 points that relax a cluster, with the search for lower states (first steps chosen on PET-MAD-S v1.6.0, corrected to them), in the DFT code (100 atoms): 55 s on one H100.", "r²SCAN+rVV10 points that relax a cluster, with the search for lower states, in the DFT code (100 atoms): 21 s on one H100.", "PBEsol points that relax a cluster, with the search for lower states (first steps chosen on PET-OMat-S v1.0.0, corrected to them), in the DFT code (100 atoms): 25 s on one H100.", "rev-vdW-DF2 points that relax a cluster, with the search for lower states (first steps chosen on PET-OMat-S v1.0.0, corrected to them), in the DFT code (100 atoms): 34 s on one H100.", "HSE06+D3(BJ) single point of a cluster on its slab, with the search for lower states, in the DFT code, 2 runs (100 atoms): 54 to 92 s each on one H100.", "r²SCAN+rVV10 single points of a cluster lifted off its slab, with the search for lower states, in the DFT code, 2 runs (4 atoms): 11 to 26 s each on one H100.", "PBEsol points that relax a cluster, with the search for lower states, in the DFT code (100 atoms): 15 s on one H100.", "rev-vdW-DF2 points that relax a cluster, with the search for lower states, in the DFT code (100 atoms): 19 s on one H100."]}